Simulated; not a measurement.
{"formula": "ScHfIr", "space_group": "Pnma", "property": "Bader charges", "method": {"name": "r²SCAN, with Bader's analysis of the density", "program": "our DFT code", "known_error": "In our tests on over 100 crystals, our DFT code's and VASP's mean charges of an element differed by 0.01 e in the median, and by about 0.3 e at most, in perchlorates, where our DFT code's match a calculation with all the electrons."}, "notes": ["A Bader charge is not an oxidation state: in a salt it's usually smaller, and in an alloy it also counts how the atoms share the space.", "Our own script averages the atoms' charges, and gives any maximum of the density on a bond between two like atoms of a non-metal or metalloid to those atoms.", "Electrons between the atoms, as in an electride, count as an atom's unless the density has a maximum there.", "The values leave out spin–orbit coupling."], "values": {"mean_charges_e": {"Sc": 1.54, "Hf": 1.39, "Ir": -2.93}, "mean_basin_volumes_Å3": {"Sc": 11.7, "Hf": 15.5, "Ir": 32.8}}, "structure": {"cell": {"a": 6.654, "b": 4.494, "c": 8.03}, "sites": [["Sc", "4c", 0.011, 0.25, 0.1759], ["Hf", "4c", 0.1473, 0.25, 0.5788], ["Ir", "4c", 0.253, 0.25, 0.9116]], "relaxed_in": "r²SCAN", "starting_structure": "a guess, made by putting other elements into another crystal's structure, and relaxing or resizing it with learned potentials"}, "ground_state": {"method": "r²SCAN", "program": "our DFT code", "energy_above_hull_meV_per_atom": 0, "magnetic_order": "none"}, "run_times": {"this_property": ["Our DFT code, r²SCAN single point with Bader charges (12 atoms, 360 k-points): 59 s on 4 vCPUs (AMD EPYC)."]}}